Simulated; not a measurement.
{"series": "Diffusion of In along grain boundaries of Ir (fcc)", "what_changes": "the boundary", "about": "These values are gathered from the members' own records, and the series may have further members that aren't given here. A pair of members is compared in the methods that have both. The methods disagree on it if two put it in opposite orders, each by more than any stated margin, and it's otherwise too close to tell if one is within that margin. Signs are counted likewise. A percentage is null where the mean size is within the margin. Agreement between methods doesn't show that they're right.", "quantities": [{"quantity": "activation energy in the easiest direction, in eV", "methods_and_checks": ["r²SCAN forms and saddles in the DFT code, from a learned potential's search, with the other methods as single points on those structures, scaled to their own lattices. They're at 0 K, with one defect in a small periodic cell. Each activation energy counts from the lowest state in its own cell, so a boundary that binds the mover can have a higher one than the crystal and still carry more. H, B, C, N and O were made to travel only as interstitials. This sort missed its lab check, of activation energies in metals. Differences between guests in one metal were off by 0.41 eV, or 148% of their measured size. Differences between metals' self-diffusion were off by 0.50 eV, or 54% of their measured size. Most guests' measurements are of the triple product, which includes segregation, and were compared with the route's top over the guest in the perfect crystal. The median of three of our higher-energy boundaries stood for a polycrystal. Each was taken in its easiest direction, though a real polycrystal needs the harder ones too."], "members": [{"member": "Σ11 (113)[1-10] symmetric tilt boundary", "r²SCAN": 2.71, "PBEsol": 2.95, "RPBE": 2.55}, {"member": "Σ5 (210)[001] symmetric tilt boundary", "r²SCAN": 3.04, "PBEsol": 3.31, "RPBE": 2.82}, {"member": "Σ5 (310)[001] symmetric tilt boundary", "r²SCAN": 3.02, "PBEsol": 3.07, "RPBE": 2.8}], "agreement": {"margin": 0.05, "all methods": {"on_each_member's_sign": {"agree": 3, "disagree": 0}, "on_each_pair's_order": {"agree": 2, "disagree": 0, "too_close_to_tell": 1}}, "PBEsol against r²SCAN": {"on_each_member's_sign": {"agree": 3, "disagree": 0}, "on_each_pair's_order": {"agree": 2, "disagree": 0, "too_close_to_tell": 1}, "mean_difference": 0.187, "mean_absolute_difference_as_percent_of_the_mean_size": 6.4, "mean_absolute_difference_in_changes_between_members_as_percent_of_their_mean_size": 66.7}, "RPBE against r²SCAN": {"on_each_member's_sign": {"agree": 3, "disagree": 0}, "on_each_pair's_order": {"agree": 2, "disagree": 0, "too_close_to_tell": 1}, "mean_difference": -0.2, "mean_absolute_difference_as_percent_of_the_mean_size": 6.8, "mean_absolute_difference_in_changes_between_members_as_percent_of_their_mean_size": 18.2}}}, {"quantity": "segregation energy of the lowest state, in eV (negative where it's bound)", "methods_and_checks": ["r²SCAN forms and saddles in the DFT code, from a learned potential's search, with the other methods as single points on those structures, scaled to their own lattices. They're at 0 K, with one defect in a small periodic cell. Each activation energy counts from the lowest state in its own cell, so a boundary that binds the mover can have a higher one than the crystal and still carry more. H, B, C, N and O were made to travel only as interstitials. This sort missed its lab check, of activation energies in metals. Differences between guests in one metal were off by 0.41 eV, or 148% of their measured size. Differences between metals' self-diffusion were off by 0.50 eV, or 54% of their measured size. Most guests' measurements are of the triple product, which includes segregation, and were compared with the route's top over the guest in the perfect crystal. The median of three of our higher-energy boundaries stood for a polycrystal. Each was taken in its easiest direction, though a real polycrystal needs the harder ones too."], "members": [{"member": "Σ11 (113)[1-10] symmetric tilt boundary", "r²SCAN": -0.46, "PBEsol": -0.49, "RPBE": -0.46}, {"member": "Σ5 (210)[001] symmetric tilt boundary", "r²SCAN": -1.12, "PBEsol": -1.18, "RPBE": -1.14}, {"member": "Σ5 (310)[001] symmetric tilt boundary", "r²SCAN": -1.15, "PBEsol": -1.24, "RPBE": -1.17}], "agreement": {"margin": 0.05, "all methods": {"on_each_member's_sign": {"agree": 3, "disagree": 0}, "on_each_pair's_order": {"agree": 2, "disagree": 0, "too_close_to_tell": 1}}, "PBEsol against r²SCAN": {"on_each_member's_sign": {"agree": 3, "disagree": 0}, "on_each_pair's_order": {"agree": 2, "disagree": 0, "too_close_to_tell": 1}, "mean_difference": -0.06, "mean_absolute_difference_as_percent_of_the_mean_size": 6.6, "mean_absolute_difference_in_changes_between_members_as_percent_of_their_mean_size": 8.7}, "RPBE against r²SCAN": {"on_each_member's_sign": {"agree": 3, "disagree": 0}, "on_each_pair's_order": {"agree": 2, "disagree": 0, "too_close_to_tell": 1}, "mean_difference": -0.0133, "mean_absolute_difference_as_percent_of_the_mean_size": 1.5, "mean_absolute_difference_in_changes_between_members_as_percent_of_their_mean_size": 2.9}}}, {"quantity": "activation energy in the easiest direction less the perfect crystal's, in eV", "methods_and_checks": ["r²SCAN forms and saddles in the DFT code, from a learned potential's search, with the other methods as single points on those structures, scaled to their own lattices. They're at 0 K, with one defect in a small periodic cell. Each activation energy counts from the lowest state in its own cell, so a boundary that binds the mover can have a higher one than the crystal and still carry more. H, B, C, N and O were made to travel only as interstitials. This sort missed its lab check, of activation energies in metals. Differences between guests in one metal were off by 0.41 eV, or 148% of their measured size. Differences between metals' self-diffusion were off by 0.50 eV, or 54% of their measured size. Most guests' measurements are of the triple product, which includes segregation, and were compared with the route's top over the guest in the perfect crystal. The median of three of our higher-energy boundaries stood for a polycrystal. Each was taken in its easiest direction, though a real polycrystal needs the harder ones too."], "members": [{"member": "Σ11 (113)[1-10] symmetric tilt boundary", "r²SCAN": -1.23, "PBEsol": -1.32, "RPBE": -1.12}, {"member": "Σ5 (210)[001] symmetric tilt boundary", "r²SCAN": -0.9, "PBEsol": -0.97, "RPBE": -0.85}, {"member": "Σ5 (310)[001] symmetric tilt boundary", "r²SCAN": -0.92, "PBEsol": -1.21, "RPBE": -0.88}], "agreement": {"margin": 0.05, "all methods": {"on_each_member's_sign": {"agree": 3, "disagree": 0}, "on_each_pair's_order": {"agree": 2, "disagree": 0, "too_close_to_tell": 1}}, "PBEsol against r²SCAN": {"on_each_member's_sign": {"agree": 3, "disagree": 0}, "on_each_pair's_order": {"agree": 2, "disagree": 0, "too_close_to_tell": 1}, "mean_difference": -0.15, "mean_absolute_difference_as_percent_of_the_mean_size": 14.8, "mean_absolute_difference_in_changes_between_members_as_percent_of_their_mean_size": 66.7}, "RPBE against r²SCAN": {"on_each_member's_sign": {"agree": 3, "disagree": 0}, "on_each_pair's_order": {"agree": 2, "disagree": 0, "too_close_to_tell": 1}, "mean_difference": 0.0667, "mean_absolute_difference_as_percent_of_the_mean_size": 6.6, "mean_absolute_difference_in_changes_between_members_as_percent_of_their_mean_size": 21.2}}}, {"quantity": "activation energy of that mover's dilute flux in the easiest direction less the perfect crystal's, in eV (with the segregation energy counted)", "methods_and_checks": ["r²SCAN forms and saddles in the DFT code, from a learned potential's search, with the other methods as single points on those structures, scaled to their own lattices. They're at 0 K, with one defect in a small periodic cell. Each activation energy counts from the lowest state in its own cell, so a boundary that binds the mover can have a higher one than the crystal and still carry more. H, B, C, N and O were made to travel only as interstitials. This sort missed its lab check, of activation energies in metals. Differences between guests in one metal were off by 0.41 eV, or 148% of their measured size. Differences between metals' self-diffusion were off by 0.50 eV, or 54% of their measured size. Most guests' measurements are of the triple product, which includes segregation, and were compared with the route's top over the guest in the perfect crystal. The median of three of our higher-energy boundaries stood for a polycrystal. Each was taken in its easiest direction, though a real polycrystal needs the harder ones too."], "members": [{"member": "Σ11 (113)[1-10] symmetric tilt boundary", "r²SCAN": -1.69, "PBEsol": -1.81, "RPBE": -1.58}, {"member": "Σ5 (210)[001] symmetric tilt boundary", "r²SCAN": -2.02, "PBEsol": -2.15, "RPBE": -1.99}, {"member": "Σ5 (310)[001] symmetric tilt boundary", "r²SCAN": -2.07, "PBEsol": -2.44, "RPBE": -2.04}], "agreement": {"margin": 0.05, "all methods": {"on_each_member's_sign": {"agree": 3, "disagree": 0}, "on_each_pair's_order": {"agree": 2, "disagree": 0, "too_close_to_tell": 1}}, "PBEsol against r²SCAN": {"on_each_member's_sign": {"agree": 3, "disagree": 0}, "on_each_pair's_order": {"agree": 2, "disagree": 0, "too_close_to_tell": 1}, "mean_difference": -0.207, "mean_absolute_difference_as_percent_of_the_mean_size": 10.7, "mean_absolute_difference_in_changes_between_members_as_percent_of_their_mean_size": 65.8}, "RPBE against r²SCAN": {"on_each_member's_sign": {"agree": 3, "disagree": 0}, "on_each_pair's_order": {"agree": 2, "disagree": 0, "too_close_to_tell": 1}, "mean_difference": 0.0567, "mean_absolute_difference_as_percent_of_the_mean_size": 2.9, "mean_absolute_difference_in_changes_between_members_as_percent_of_their_mean_size": 21.1}}}]}